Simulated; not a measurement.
{"what": "One Kr atom of 50 eV hits bare monoclinic HfO₂(-111), along the normal, as an ion from a plasma would", "aimed_at": "point 1 of an evenly scattered sequence", "series": "Other records change one of the energy, the projectile, the angle, the aim and the surface.", "method": "Born–Oppenheimer dynamics on r²SCAN forces from plane-wave PAW DFT in VASP, at a cutoff of 400 eV, with the PAW files O_GW_new, Hf_sv_GW and Kr_GW, the Γ point, Gaussian smearing of 0.08 eV and no dipole correction. Our script moved the atoms by velocity Verlet, with a varying time step. The slab was relaxed in r²SCAN, to forces of 0.03 eV/Å, and starts at rest, with no thermal or zero-point motion. The Kr arrives as a neutral atom with 50 eV far from the surface, and stands for an ion that has been neutralised on its way in. The atoms at the slab's back are on weak springs, with friction and a mass of at least 16 daltons, so that they take up the shock as a deep solid would. Atoms over 4.6 Å to the side of the first contact have a weaker friction, which takes up what would have spread sideways, unless the projectile has touched them or they're off their sites. Spin-polarised states are tried as atoms come loose. They're also tried every 70 steps while a bond is broken. If a trial's state is lower, and the atom or group that gains the moment is loose, that gets the difference back as motion, having been pulled back by too high a state. Otherwise the difference is lost. Whatever comes clear of the slab is taken out of the cell, and its energy is corrected for the rest of its way by calculating it and the slab apart. The run ends 60 fs after the last atom had 1 eV or was on its way out, or at a limit of time or steps. It goes on for up to 510 fs after the hardest collision while a halogen, or a projectile heavier than He, is driven in and most of the energy is potential, since it may then rebound. If a bond has changed, an atom other than H is over 2 Å from its place, or the slab has gained or lost an atom, it's then relaxed with its back held, which is a sudden quench.", "surface": "The slab was cut from the bulk crystal, with 3 trilayers, of which the lowest is held. Its back is bare and relaxed. For this impact it was thickened by 3.2 Å of its crystal. The cell is Hf₄₈O₉₆, over 131 Å², and 12.0 Å thick. Here only 27 atoms count as its back, and the rest are free.", "known_errors": "This is one trajectory, and no yield or mean. The first collision changes smoothly with the aim and the energy, but what leaves and what damage stays can change wholly with a shift of a few tenths of an Å, as a real surface's vibrations would bring. The surface is undamaged, where one under a plasma is soon disordered. The electrons stay in their ground state, so an ion's neutralisation energy and any heating of the electrons are left out. Along the part of its path that lies no more than 1 Å outside the slab, Lindhard and Scharff's formula puts the projectile's loss to them at 3.5 eV (7% of its energy), which is only a rough guide for so slow an atom, and ignores the slab's gap, which should lessen it. The usual cells' sizes and frictions were tested with the learned potential NEP89 and a ZBL repulsion, on 780 impacts of Ar at 25 to 75 eV on 13 surfaces, against cells of about 800 to 1,500 atoms, which for the amorphous ones were wider but no deeper. The projectile's fate was the same in 97%, and the energy that it kept differed by a mean 0.4% of the impact's. Where either cell lost an atom off its top, both lost as many in about 70%. The counts of broken bonds differed by 28% of their mean. This sort of impact hasn't been checked against measurements.", "depths": "Depths count down from the host's top, which is the highest atom of its own elements in the slab at rest, outside any loose molecule, and are negative above that. Bonds are judged by distance.", "first_atoms_near_the_line_of_flight_in_r²SCAN": [{"atom": "O", "depth_Å": 1.17, "off_the_line_by_Å": 0.8, "bonded_to": "3 Hf", "its_shortest_bond_Å": 2.07, "Bader_charge_e": -1.32}, {"atom": "Hf", "depth_Å": 1.18, "off_the_line_by_Å": 1.59, "bonded_to": "6 O", "its_shortest_bond_Å": 2.0, "Bader_charge_e": 2.62}, {"atom": "O", "depth_Å": 3.14, "off_the_line_by_Å": 1.78, "bonded_to": "3 Hf", "its_shortest_bond_Å": 2.0, "Bader_charge_e": -1.28}, {"atom": "O", "depth_Å": 5.07, "off_the_line_by_Å": 0.73, "bonded_to": "4 Hf", "its_shortest_bond_Å": 2.14, "Bader_charge_e": -1.36}], "the_trajectory_in_r²SCAN": {"fs": 561, "steps": 224, "the_projectile's_greatest_depth_Å": 2.62, "its_closest_approaches_Å": {"Hf": 1.82, "O": 1.72}, "what_came_clear": [{"what": "Kr", "through": "the top", "clear_after_fs": 501, "kinetic_energy_far_away_eV": 2.1, "degrees_from_the_normal": 11, "turned_by_degrees": 169, "cost_of_the_rest_of_its_way_when_taken_out_eV": 0.03}], "greatest_kinetic_energy_of_one_of_the_slab's_atoms_eV": {"O": {"in_the_trajectory": 10.26, "from_a_head-on_collision_of_two_free_atoms": 26.92}, "Hf": {"in_the_trajectory": 7.61, "from_a_head-on_collision_of_two_free_atoms": 43.48}}, "where_the_energy_is_at_the_end_eV": {"the_motion_of_all_that_left": 2.1, "the_motion_of_all_that_stayed": 9.92, "potential_energy": 15.04, "taken_up_by_friction": 23.69, "lost_by_the_total's_error": -0.74}, "some_steps": {"columns": ["fs", "the projectile's depth, Å", "its kinetic energy, eV", "its nearest atom, Å", "the slab's kinetic energy, eV", "the potential energy, eV"], "rows": [[1.2, -3.02, 50.04, "O 3.80", 0.0, -0.05], [7.3, -2.37, 50.06, "O 3.30", 0.0, -0.06], [13.3, -1.72, 49.86, "O 2.87", 0.0, 0.13], [19.4, -1.07, 48.38, "O 2.39", 0.03, 1.58], [25.7, -0.43, 41.5, "O 1.89", 0.85, 7.64], [33.0, 0.21, 24.75, "O 1.78", 7.64, 17.62], [35.7, 0.4, 19.45, "Hf 1.82", 11.1, 19.48], [42.8, 0.81, 15.56, "Hf 1.97", 17.25, 17.2], [141.3, 2.61, 0.22, "O 2.32", 16.86, 30.52], [263.6, 1.36, 0.9, "O 2.56", 15.41, 24.25], [372.1, -0.39, 1.75, "O 3.09", 13.68, 19.26], [492.1, -2.93, 2.13, "O 4.12", 11.48, 16.22], [534.1, null, null, null, 9.78, 16.27]]}}, "the_hardest_collision": {"about": "The step with the greatest force on the projectile, before anything had left. Its potential energy counts from the slab at rest and the projectile far away, and is a single point in each method on r²SCAN's structures.", "fs": 35.7, "depth_Å": 0.4, "nearest_atom": "Hf", "distance_Å": 1.82, "r²SCAN_force_eV_per_Å": 38.5, "the_projectile's_kinetic_energy_eV": 19.45, "potential_energy_eV": {"r²SCAN": 19.48, "r²SCAN+rVV10": 19.19, "PBEsol": 18.29, "RPBE": 20.38}, "the_methods'_spread": "2.09 eV, which is 4% of the impact's energy"}, "afterwards": {"about": "The slab was relaxed in r²SCAN to forces of 0.07 eV/Å, which can leave a few tenths of an eV of strain. The lasting energy is that of this slab, and of each atom or group that was taken out, relaxed and at rest, over the untouched slab's and the free projectile's. The other methods' are single points on r²SCAN's structures.", "lasting_energy_eV (negative is downhill)": {"r²SCAN": 6.09, "r²SCAN+rVV10": 6.1, "PBEsol": 5.65, "RPBE": 5.48}, "methods_on_its_sign": "they agree", "starting_places_with_no_like_atom_within_1_Å": "1 Hf and 2 O", "the_furthest_moves_of_over_1_Å": ["O from 0.72 -0.34 -1.17 to 0.73 -0.17 -5.05", "O from 0.70 -0.19 -5.07 to -1.80 -0.67 -5.88", "O from -1.97 -1.20 -5.65 to -1.95 -3.13 -5.84", "Hf from -1.30 -0.92 -1.18 to -2.08 -2.32 -2.11", "O from -1.56 -3.72 -4.62 to -1.28 -3.60 -3.61"]}, "starting_structure": {"about": "36 atoms at and beneath the first contact, relaxed in r²SCAN. All places are in Cartesian Å, with x and y from the aim, and z from the host's top. The line of flight crosses x = y = 0 at z = 2.00.", "cell": [[11.87, 0.0, 0.0], [-4.945, 11.033, 0.0], [0.0, 0.0, 26.0]], "r²SCAN_gap_on_these_k-points_eV": 4.42, "atoms": ["O 0.83 2.14 0.00", "O 0.17 -5.21 0.00", "O -2.49 -2.45 -0.44", "O 3.78 1.22 -0.44", "O -1.83 4.90 -0.44", "O -1.90 1.15 -0.56", "O 3.71 -2.53 -0.56", "Hf -0.69 3.01 -0.90", "Hf -1.35 -4.34 -0.90", "Hf 4.92 -0.66 -0.90", "O -0.06 -2.66 -0.96", "O 0.60 4.69 -0.96", "O 0.72 -0.34 -1.17", "Hf -1.30 -0.92 -1.18", "Hf 1.92 1.33 -1.43", "Hf -4.34 -2.35 -1.43", "Hf 1.85 -2.13 -1.48", "Hf -3.76 1.55 -1.48", "O -3.33 -0.46 -1.97", "O 2.93 3.22 -1.97", "O 2.27 -4.14 -1.97", "O 3.08 -0.56 -2.18", "O -2.53 3.12 -2.18", "O 0.24 2.26 -2.50", "O -0.42 -5.10 -2.50", "O -1.24 -1.28 -3.14", "O 1.46 -2.20 -3.54", "O -4.14 1.48 -3.54", "O 2.26 1.37 -3.76", "Hf -2.99 -0.39 -4.08", "O -1.72 1.22 -4.22", "Hf 2.77 -0.61 -4.30", "Hf 0.22 1.81 -4.49", "O -0.90 3.64 -4.62", "Hf -0.30 -2.14 -4.77", "O 0.70 -0.19 -5.07"]}, "run_times": ["r²SCAN relaxation in VASP (144 atoms): 2,528 s on 32 vCPUs (Intel Xeon).", "single points of a free atom or molecule in VASP, in several spin states (r²SCAN) (1 atoms): 33 s on 16 vCPUs (AMD EPYC).", "a leg of a r²SCAN trajectory in VASP, 6 runs (145 atoms): 2,098 to 8,056 s each on 32 vCPUs (AMD EPYC, Intel Xeon).", "single points in VASP (r²SCAN, r²SCAN+rVV10, PBEsol, RPBE), 3 runs (144 to 145 atoms): 486 to 798 s each on 32 vCPUs (AMD EPYC, Intel Xeon).", "single points of a free atom or molecule in VASP, in several spin states (r²SCAN, r²SCAN+rVV10, PBEsol, RPBE) (1 atoms): 46 s on 16 vCPUs (AMD EPYC).", "r²SCAN relaxation in VASP, after an impact (144 atoms): 3,224 s on 32 vCPUs (AMD EPYC).", "r²SCAN single point in VASP, with Bader's charges by critic2 (144 atoms): 340 s on 32 vCPUs (Intel Xeon)."]}